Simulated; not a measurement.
{"series": "Selective deposition: MoCl₅ [molybdenum pentachloride] on a layer of PhSH [benzenethiol] on each surface", "what_changes": "the surface", "about": "These values are gathered from the members' own records, and the series may have further members that aren't given here. A pair of members is compared in the methods that have both. The methods disagree on it if two put it in opposite orders, each by more than any stated margin, and it's otherwise too close to tell if one is within that margin. Signs are counted likewise. A percentage is null where the mean size is within the margin. Agreement between methods doesn't show that they're right.", "quantities": [{"quantity": "the whole precursor's adsorption energy on the full layer, in eV", "methods_and_checks": ["Plane-wave PAW DFT on slabs in the DFT code. Learned potentials proposed the structures, r²SCAN+rVV10 converged them, and any other method is a single point on those. Energies have no zero-point terms. Each member has the fastest of its searched reactions, by transition-state theory at 250 °C and 10 Pa, so the sort can change along the series. A product can fall back until its by-product leaves, or until a further step uses it up, which is assumed to take a second. An H atom that splits off an arriving molecule on a metal is assumed not to return. The layer is one packing in a small periodic cell, on an ideal slab, and a missing molecule repeats in every cell. A real layer has a range of gaps, and boundaries and dirt, and can spread aside to make room. A co-reactant can also change it, as by hydrolysing a silane's remaining ligands. So these numbers don't say whether a real film grows. No barrier in a layer has been checked against a measurement. Forty cases on layers were searched again, from another seed and with twice the effort. In r²SCAN+rVV10, 76 bound states moved by 0.06 eV on average (5% of the binding), and three were lower by 0.2 to 0.9 eV. 126 reactions' tops moved by 0.15 eV (13% of their mean distance from the gas's level): 12 were lower by 0.2 to 1.3 eV, and 14 higher by 0.2 to 1.0. So the fastest rate at 250 °C moved over a hundredfold on 17 of 75 faces. Both searches share their potentials and their rules for sites, and can miss the same path. These are calculated steps on ideal slabs, and no forecast of whether or where a film grows, even where the methods agree. A rule that we built on such steps called 22 of 50 published cases of selective deposition rightly (44%), where always saying “no selectivity” gets 25."], "members": [{"member": "amorphous Al₂O₃ with 7.2 OH per nm²", "r²SCAN+rVV10": -1.68, "rev-vdW-DF2": -1.49, "optB88-vdW": -1.79, "HSE06-D3(BJ)": -1.84}, {"member": "amorphous Si₃N₄ with 4.3 NH₂ and 4.3 NH per nm²", "r²SCAN+rVV10": -0.59, "rev-vdW-DF2": -0.54, "optB88-vdW": -0.75, "HSE06-D3(BJ)": -0.63}, {"member": "bare Mo(110)", "r²SCAN+rVV10": -2.33, "rev-vdW-DF2": -1.87, "optB88-vdW": -2.08}, {"member": "bare TiN(100)", "r²SCAN+rVV10": -3.14, "rev-vdW-DF2": -2.45, "optB88-vdW": -2.78}, {"member": "bare W(110)", "r²SCAN+rVV10": -4.11, "rev-vdW-DF2": -3.79, "optB88-vdW": -4.11}], "agreement": {"margin": 0.1, "all methods": {"on_each_member's_sign": {"agree": 5, "disagree": 0}, "on_each_pair's_order": {"agree": 10, "disagree": 0}}, "rev-vdW-DF2 against r²SCAN+rVV10": {"on_each_member's_sign": {"agree": 5, "disagree": 0}, "on_each_pair's_order": {"agree": 10, "disagree": 0}, "mean_difference": 0.342, "mean_absolute_difference_as_percent_of_the_mean_size": 14.4, "mean_absolute_difference_in_changes_between_members_as_percent_of_their_mean_size": 18.2}, "optB88-vdW against r²SCAN+rVV10": {"on_each_member's_sign": {"agree": 5, "disagree": 0}, "on_each_pair's_order": {"agree": 10, "disagree": 0}, "mean_difference": 0.068, "mean_absolute_difference_as_percent_of_the_mean_size": 7.4, "mean_absolute_difference_in_changes_between_members_as_percent_of_their_mean_size": 16.5}, "HSE06-D3(BJ) against r²SCAN+rVV10": {"on_each_member's_sign": {"agree": 2, "disagree": 0}, "on_each_pair's_order": {"agree": 1, "disagree": 0}, "mean_difference": -0.1, "mean_absolute_difference_as_percent_of_the_mean_size": 8.8, "mean_absolute_difference_in_changes_between_members_as_percent_of_their_mean_size": 11.0}}}, {"quantity": "the energy of the fastest reaction's top on the full layer, from the reactants, in eV"}, {"quantity": "the whole precursor's adsorption energy on the layer with one molecule missing, in eV", "methods_and_checks": ["Plane-wave PAW DFT on slabs in the DFT code. Learned potentials proposed the structures, r²SCAN+rVV10 converged them, and any other method is a single point on those. Energies have no zero-point terms. Each member has the fastest of its searched reactions, by transition-state theory at 250 °C and 10 Pa, so the sort can change along the series. A product can fall back until its by-product leaves, or until a further step uses it up, which is assumed to take a second. An H atom that splits off an arriving molecule on a metal is assumed not to return. The layer is one packing in a small periodic cell, on an ideal slab, and a missing molecule repeats in every cell. A real layer has a range of gaps, and boundaries and dirt, and can spread aside to make room. A co-reactant can also change it, as by hydrolysing a silane's remaining ligands. So these numbers don't say whether a real film grows. No barrier in a layer has been checked against a measurement. Forty cases on layers were searched again, from another seed and with twice the effort. In r²SCAN+rVV10, 76 bound states moved by 0.06 eV on average (5% of the binding), and three were lower by 0.2 to 0.9 eV. 126 reactions' tops moved by 0.15 eV (13% of their mean distance from the gas's level): 12 were lower by 0.2 to 1.3 eV, and 14 higher by 0.2 to 1.0. So the fastest rate at 250 °C moved over a hundredfold on 17 of 75 faces. Both searches share their potentials and their rules for sites, and can miss the same path. These are calculated steps on ideal slabs, and no forecast of whether or where a film grows, even where the methods agree. A rule that we built on such steps called 22 of 50 published cases of selective deposition rightly (44%), where always saying “no selectivity” gets 25."], "members": [{"member": "amorphous Al₂O₃ with 7.2 OH per nm²", "r²SCAN+rVV10": -1.69, "rev-vdW-DF2": -1.55, "optB88-vdW": -1.83, "HSE06-D3(BJ)": -1.86}, {"member": "amorphous Si₃N₄ with 4.3 NH₂ and 4.3 NH per nm²", "r²SCAN+rVV10": -1.28, "rev-vdW-DF2": -1.12, "optB88-vdW": -1.4, "HSE06-D3(BJ)": -1.45}, {"member": "bare Mo(110)", "r²SCAN+rVV10": -7.04, "rev-vdW-DF2": -6.48, "optB88-vdW": -6.41}, {"member": "bare TiN(100)", "r²SCAN+rVV10": -5.43, "rev-vdW-DF2": -4.8, "optB88-vdW": -4.98}, {"member": "bare W(110)", "r²SCAN+rVV10": -6.98, "rev-vdW-DF2": -6.4, "optB88-vdW": -6.33}], "agreement": {"margin": 0.1, "all methods": {"on_each_member's_sign": {"agree": 5, "disagree": 0}, "on_each_pair's_order": {"agree": 9, "disagree": 0, "too_close_to_tell": 1}}, "rev-vdW-DF2 against r²SCAN+rVV10": {"on_each_member's_sign": {"agree": 5, "disagree": 0}, "on_each_pair's_order": {"agree": 9, "disagree": 0, "too_close_to_tell": 1}, "mean_difference": 0.414, "mean_absolute_difference_as_percent_of_the_mean_size": 9.2, "mean_absolute_difference_in_changes_between_members_as_percent_of_their_mean_size": 8.3}, "optB88-vdW against r²SCAN+rVV10": {"on_each_member's_sign": {"agree": 5, "disagree": 0}, "on_each_pair's_order": {"agree": 9, "disagree": 0, "too_close_to_tell": 1}, "mean_difference": 0.294, "mean_absolute_difference_as_percent_of_the_mean_size": 8.9, "mean_absolute_difference_in_changes_between_members_as_percent_of_their_mean_size": 13.9}, "HSE06-D3(BJ) against r²SCAN+rVV10": {"on_each_member's_sign": {"agree": 2, "disagree": 0}, "on_each_pair's_order": {"agree": 1, "disagree": 0}, "mean_difference": -0.17, "mean_absolute_difference_as_percent_of_the_mean_size": 11.4, "mean_absolute_difference_in_changes_between_members_as_percent_of_their_mean_size": 0.0}}}, {"quantity": "the energy of the fastest reaction's top on the layer with one molecule missing, from the reactants, in eV"}]}